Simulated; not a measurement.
{"formula": "FrK2PdF5", "space_group": "P4/mbm", "property": "magnetic ground state among collinear orders", "method": {"name": "r²SCAN", "program": "dft", "known_error": "On insulators without a U in our tests, it told rightly whether a magnet has a net moment or is an antiferromagnet in 124 of 135, missed measured ordered moments by 0.4 μB on average, and gave an order to 9 of 22 that really have none."}, "notes": ["The values leave out spin–orbit coupling.", "Nearly all the compounds of Fr from which the hull is built are copies of like elements' compounds, so a missing competing phase is likelier than usual.", "In our tests on compounds of Rh, Ir, Pd, Pt or Au with oxygen or a halogen, the gap in r²SCAN was typically 30 to 50% narrower than HSE06's, which may itself be too wide.", "With spin–orbit coupling a gap in r²SCAN is usually too narrow, so it needn't be nearer the real one than the gap without."], "structure": {"cell": {"a": 7.39, "c": 6.225}, "sites": [["Fr", "2a", 0, 0, 0], ["K", "4h", 0.1765, 0.6765, 0.5], ["Pd", "2d", 0, 0.5, 0], ["F", "2b", 0, 0, 0.5], ["F", "8k", 0.3703, 0.8703, 0.2286]], "relaxed_in": "r²SCAN", "starting_structure": "a guess, made by putting other elements into another crystal's structure, with its cell estimated from like compounds, by learned potentials and a fit to DFT's volumes"}, "values": {"magnetic_order": "none", "kind_of_order_is_decided_in_this_method": true, "net_moment_μB_per_formula_unit": 0.0}, "ground_state": {"method": "r²SCAN", "program": "dft", "energy_above_hull_meV_per_atom": 0}, "notes_on_the_results": {"notes": ["No moments survive from a start with parallel spins."]}}